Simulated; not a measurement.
{"formula": "K2IrTe3O12", "space_group": "C2/m", "property": "Bader charges", "method": {"name": "r²SCAN, with Bader's analysis of the density", "program": "our DFT code", "known_error": "In our tests on over 100 crystals, our DFT code's and VASP's mean charges of an element differed by 0.01 e in the median, and by about 0.3 e at most, in perchlorates, where our DFT code's match a calculation with all the electrons."}, "notes": ["Sites are numbered by element in the order of the structure's list, and are given only where an element's atoms differ by 0.05 e or more.", "A Bader charge is not an oxidation state: in a salt it's usually smaller, and in an alloy it also counts how the atoms share the space.", "Our own script averages the atoms' charges, and gives any maximum of the density on a bond between two like atoms of a non-metal or metalloid to those atoms.", "The values leave out spin–orbit coupling.", "The remaining notes are on the crystal's structure and ground state.", "The magnetic orders were compared without spin–orbit coupling, which is strong on Ir, and can change which is lowest.", "r²SCAN can choose the wrong magnetic order, or give one to a crystal that really has none."], "caution": "The crystal's structure or ground state is in some doubt; see the notes after the results.", "structure": {"cell": {"a": 12.1, "b": 7.203, "c": 7.063, "beta": 123.39}, "sites": [["K", "4i", 0.364, 0, 0.6117], ["Ir", "2a", 0, 0, 0], ["Te", "2c", 0, 0, 0.5], ["Te", "4e", 0.25, 0.25, 0], ["O", "4i", 0.0813, 0, 0.3381], ["O", "4i", 0.3229, 0, 0.0631], ["O", "8j", 0.1213, 0.1992, 0.6825], ["O", "8j", 0.1328, 0.1969, 0.0937]], "relaxed_in": "r²SCAN", "starting_structure": "a guess, made by putting other elements into another crystal's structure, and relaxing or resizing it with learned potentials"}, "values": {"mean_charges_e": {"K": 0.92, "Ir": 1.93, "Te": 3.44, "O": -1.17}, "charges_of_unlike_sites_e": {"O1": -1.12, "O2": -1.24, "O3": -1.25, "O4": -1.09}, "mean_basin_volumes_Å3": {"K": 22.4, "Ir": 12.2, "Te": 8.6, "O": 14.4}}, "ground_state": {"method": "r²SCAN", "program": "our DFT code", "energy_above_hull_meV_per_atom": 0, "magnetic_order": "antiferromagnetic"}, "notes_on_the_results": {"notes": ["The remaining notes are on the crystal's structure and ground state.", "The crystal's relaxation began in space group R-3m with 18 atoms in the primitive cell, and didn't keep that symmetry.", "The ground state's band edges weren't searched for again with spin–orbit coupling, so its gap with that may be too wide.", "Without a U, the gap in r²SCAN of a compound with moments on an open d shell can be several times too narrow."]}, "run_times": {"this_property": ["Our DFT code, r²SCAN single point with Bader charges (36 atoms, 90 k-points, spin-polarised): 2.7 min on 16 vCPUs (Intel Xeon)."]}}